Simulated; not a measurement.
{"title": "Ordered monolayers of R–OH (R = 1H,1H,2H,2H-perfluorodecyl) on bare MgO(100)", "method": "Plane-wave PAW DFT in VASP 6.6.1, at 0 K with no vibrations. rev-vdW-DF2 relaxed the structures, and r²SCAN+rVV10, optB88-vdW and BEEF-vdW are single points on those. The three vdW-DFs use VASP's recommended PAW datasets at 500 eV, and r²SCAN+rVV10 harder ones at 600 eV. The single points have real-space projectors, a dipole correction and on a metal a finer mesh of k-points than the relaxations. Smearing is Gaussian, of 0.15 eV on a metal and otherwise 0.03, and energies are extrapolated to none. At each density, rigid molecules with extended chains were packed from random starts, the learned potential PET-MAD-S with D3 relaxed and varied the best of those, and DFT relaxed the lowest few. The free molecule is the lowest of up to four conformers, with its chain extended. A second search on the potential began from the lowest arrangements of the heads and their protons that it had found with ethyl tails.", "known_errors": "This kind of calculation missed our marks against measured monolayers, each of which was compared at its measured density, or else at the one with the lowest energy per molecule. For 33 layers the change of work function was off by 0.5 to 0.6 eV (69 to 87%, by the functional), mostly too negative, which is about as poor as guessing one value. Only 8 of those were measured from a clean face, and there rev-vdW-DF2 was off by 0.4 eV (56%). The tilts of 22 were off by 23° (109%), mostly too large. The thicknesses of 13 were off by 18%, and the densities of 18 by 19%, both mostly too small. The energies are unchecked. A second, harder search of 55 random layers found a packing over 0.1 eV lower for 3 of them, by up to 0.3 eV (16%). It moved their changes of work function, which depend strongly on the packing, by about 0.14 eV (12%) on average, and by up to 1.6 eV. Finer k-points moved 16 layers' energies by at most 0.02 eV (0.3% on average). The layer is a perfect crystal with at most three molecules in its cell, on a flat face. So small a cell can space the heads unevenly, which overstates a layer's crowding. A real layer has disordered chains, domains and pinholes, and may rebuild the face, as thiolates do on Cu, Ag and Au by binding adatoms. The search started from the stated form of the head, with acidic protons free to move, so another form may be lower. No barrier to forming the layer, or to its falling apart, was calculated. The energies leave out the entropy that a gas loses on binding, and any solvent, so they don't by themselves say which density forms. ", "face": {"name": "bare MgO(100)", "made": "The slab was cut from the bulk crystal, with 3 planes, of which the lowest is held. Its back is bare and relaxed. It keeps the lattice constants of r²SCAN+rVV10, and was relaxed again in each layer's own cell."}, "molecule": {"formula": "C₁₀H₅F₁₇O", "smiles": "OCCC(F)(F)C(F)(F)C(F)(F)C(F)(F)C(F)(F)C(F)(F)C(F)(F)C(F)(F)F", "R": "1H,1H,2H,2H-perfluorodecyl"}, "equation": "R–OH → RO* + H*", "notation": "* marks what is on the face, and a negative energy is downhill from the clean face and the gas. The H* is on one of the face's anions. A tilt is from the face's normal, and the thickness runs from the clean face's highest atom to each molecule's highest, both other than H, and is averaged over the cell's molecules. The change of work function is that of the vacuum level over the face, against that under the slab. It leaves out band bending.", "layers": [{"molecules_per_nm²": 3.79, "area_per_molecule_Å²": 26.4, "molecules_in_the_cell": 2, "k_points": "3×2", "energy_of_the_equation_per_molecule_eV": {"rev-vdW-DF2": -1.4, "r²SCAN+rVV10": -1.64, "optB88-vdW": -1.97, "BEEF-vdW": -1.44}, "energy_per_area_in_rev-vdW-DF2_eV_per_nm²": -5.3, "change_of_work_function_eV": {"rev-vdW-DF2": 1.22, "r²SCAN+rVV10": 1.26, "optB88-vdW": 1.21, "BEEF-vdW": 1.25}, "tilt_of_each_tail_degrees": [23, 22], "thickness_Å": 14.5, "gauche_bonds_within_the_cell's_tails": 1, "each_molecule's_bonds_to_the_face_Å": ["O–Mg 2.26", "O–Mg 2.26"], "packings_relaxed_with_the_potential": 465, "DFT's_other_packings_above_it_eV_per_molecule": [0.05, 0.24], "doubts": ["Some of these results are doubtful; see the notes after them."], "notes_on_the_results": {"doubts": ["Protons moved as it relaxed. In each cell the molecules have given none to the face, where by the equation they give 2. The values are of the relaxed structure."]}}, {"molecules_per_nm²": 3.25, "area_per_molecule_Å²": 30.8, "molecules_in_the_cell": 2, "k_points": "2×3", "energy_of_the_equation_per_molecule_eV": {"rev-vdW-DF2": -1.5, "r²SCAN+rVV10": -1.76, "optB88-vdW": -2.03, "BEEF-vdW": -1.48}, "energy_per_area_in_rev-vdW-DF2_eV_per_nm²": -4.9, "change_of_work_function_eV": {"rev-vdW-DF2": 0.97, "r²SCAN+rVV10": 1.04, "optB88-vdW": 0.97, "BEEF-vdW": 1.03}, "tilt_of_each_tail_degrees": [33, 34], "thickness_Å": 13.5, "gauche_bonds_within_the_cell's_tails": 1, "each_molecule's_bonds_to_the_face_Å": ["O–Mg 2.13", "O–Mg 2.06"], "packings_relaxed_with_the_potential": 392, "DFT's_other_packings_above_it_eV_per_molecule": [0.03, 0.09], "notes_on_the_results": {"doubts": ["Protons moved as it relaxed. In each cell the molecules have given 1 to the face, where by the equation they give 2. The values are of the relaxed structure."]}}, {"molecules_per_nm²": 2.84, "area_per_molecule_Å²": 35.2, "molecules_in_the_cell": 1, "k_points": "3×3", "energy_of_the_equation_per_molecule_eV": {"rev-vdW-DF2": -1.34, "r²SCAN+rVV10": -1.54, "optB88-vdW": -1.84, "BEEF-vdW": -1.31}, "energy_per_area_in_rev-vdW-DF2_eV_per_nm²": -3.8, "change_of_work_function_eV": {"rev-vdW-DF2": 0.1, "r²SCAN+rVV10": 0.12, "optB88-vdW": 0.09, "BEEF-vdW": 0.11}, "tilt_of_each_tail_degrees": [39], "thickness_Å": 12.4, "gauche_bonds_within_the_cell's_tails": 1, "each_molecule's_bonds_to_the_face_Å": ["O–Mg 2.20"], "packings_relaxed_with_the_potential": 199, "DFT's_other_packings_above_it_eV_per_molecule": [0.11, 0.19], "doubts": ["Some of these results are doubtful; see the notes after them."], "notes_on_the_results": {"doubts": ["Protons moved as it relaxed. In each cell the molecules have given none to the face, where by the equation they give 1. The values are of the relaxed structure."]}}], "between_the_densities": {"molecules_per_nm²_with_the_lowest_energy_per_molecule": {"rev-vdW-DF2": 3.25, "r²SCAN+rVV10": 3.25, "optB88-vdW": 3.25, "BEEF-vdW": 3.25}, "one_density_is_within_0.05_eV_of_the_lowest_in_every_method": true, "energy_of_each_added_molecule_eV": {"from 2.84 to 3.25 per nm²": {"rev-vdW-DF2": -2.6, "r²SCAN+rVV10": -3.3, "optB88-vdW": -3.4, "BEEF-vdW": -2.6}, "from 3.25 to 3.79 per nm²": {"rev-vdW-DF2": -0.8, "r²SCAN+rVV10": -0.9, "optB88-vdW": -1.6, "BEEF-vdW": -1.2}}, "note": "An added molecule's energy is a small difference between two layers, which magnifies their errors several times."}, "structure_of_one_layer": {"molecules_per_nm²": 3.25, "cell_Å": [[-8.899, 2.966, 0.0], [-2.966, -5.933, 0.0], [0.0, 0.0, 36.0]], "atoms_Å": ["Mg -2.98 -2.97 1.04 held", "O -7.43 -1.49 1.00 held", "Mg -7.42 -1.49 3.16", "O -2.99 -2.96 3.16", "Mg -2.91 -3.03 5.25", "O -7.45 -1.48 5.24", "Mg -2.98 -0.01 1.04 held", "O -7.43 1.48 1.00 held", "Mg -7.43 1.47 3.14", "O -3.00 -0.02 3.16", "Mg -2.92 0.04 5.25", "O -7.46 1.51 5.27", "Mg -8.92 -0.01 1.04 held", "O -4.47 -1.49 1.00 held", "Mg -4.49 -1.49 3.12", "O -8.92 -0.00 3.13", "Mg -8.91 -0.01 5.22", "O -4.37 -1.45 5.43", "Mg -0.02 -0.01 1.04 held", "O -4.47 1.48 1.00 held", "Mg -4.47 1.47 3.16", "O -0.02 0.00 3.13", "Mg -0.01 -0.01 5.23", "O -4.49 1.45 5.27", "Mg -5.95 -0.01 1.04 held", "O -1.50 -1.49 1.00 held", "Mg -1.50 -1.49 3.14", "O -5.94 -0.02 3.17", "Mg -6.02 0.07 5.41", "O -1.49 -1.49 5.27", "Mg -8.92 -2.97 1.04 held", "O -4.47 -4.46 1.00 held", "Mg -4.47 -4.44 3.15", "O -8.92 -2.98 3.13", "Mg -8.92 -2.96 5.22", "O -4.44 -4.45 5.27", "Mg -5.95 -2.97 1.04 held", "O -10.40 -1.49 1.00 held", "Mg -10.39 -1.49 3.12", "O -5.94 -2.97 3.18", "Mg -6.06 -3.04 5.41", "O -10.38 -1.49 5.27", "O -6.07 -0.14 7.53", "C -7.17 0.35 8.29", "C -6.77 1.62 9.05", "C -5.98 1.32 10.31", "F -4.78 0.71 10.00", "F -6.68 0.44 11.12", "C -5.67 2.58 11.16", "F -6.81 3.32 11.29", "F -4.75 3.34 10.47", "C -5.12 2.29 12.59", "F -6.17 1.91 13.38", "F -4.22 1.27 12.53", "C -4.41 3.51 13.28", "F -3.16 3.65 12.74", "F -5.13 4.64 13.03", "C -4.29 3.34 14.84", "F -5.48 3.68 15.41", "F -4.03 2.03 15.12", "C -3.16 4.20 15.48", "F -1.95 3.62 15.21", "F -3.18 5.45 14.93", "C -3.31 4.35 17.04", "F -3.71 3.16 17.57", "F -4.26 5.29 17.30", "C -1.99 4.78 17.77", "F -2.29 5.10 19.05", "F -1.10 3.77 17.78", "F -1.44 5.85 17.16", "H -8.01 0.62 7.62", "H -7.53 -0.42 8.99", "H -7.68 2.18 9.34", "H -6.16 2.27 8.40", "O -5.61 -2.58 7.37", "C -5.27 -3.51 8.37", "C -4.48 -2.87 9.52", "C -2.99 -2.83 9.25", "F -2.72 -2.42 7.94", "F -2.44 -4.09 9.36", "C -2.13 -1.86 10.13", "F -2.43 -0.58 9.74", "F -0.81 -2.09 9.84", "C -2.32 -1.97 11.68", "F -3.58 -1.53 11.99", "F -2.22 -3.29 12.02", "C -1.30 -1.15 12.53", "F -0.06 -1.68 12.36", "F -1.29 0.14 12.06", "C -1.61 -1.11 14.07", "F -2.69 -0.31 14.28", "F -1.92 -2.37 14.50", "C -0.40 -0.59 14.93", "F 0.52 -1.60 15.01", "F 0.17 0.48 14.29", "C -0.77 -0.15 16.38", "F -1.37 -1.21 17.01", "F -1.63 0.90 16.34", "C 0.44 0.30 17.27", "F -0.03 0.58 18.51", "F 1.38 -0.66 17.37", "F 1.00 1.42 16.76", "H -6.18 -3.96 8.80", "H -4.68 -4.35 7.94", "H -4.62 -3.44 10.45", "H -4.84 -1.84 9.69", "H -4.60 -1.77 6.38", "H -5.97 -1.18 7.64"]}, "run_times": ["rev-vdW-DF2 relaxation of a molecule in VASP, with the learned potential PET-MAD-S choosing the steps, 2 runs (33 atoms): 599 to 876 s each on 32 vCPUs (AMD EPYC).", "single points of a molecule in VASP, in rev-vdW-DF2, optB88-vdW, BEEF-vdW (33 atoms): 692 s on 32 vCPUs (AMD EPYC).", "single points of a molecule in VASP, in r²SCAN+rVV10 (33 atoms): 335 s on 32 vCPUs (AMD EPYC).", "search over packings with the learned potential PET-MAD-S and D3, 12 runs (54 to 108 atoms): 366 to 1,361 s each on 32 vCPUs (AMD EPYC, Intel Xeon).", "rev-vdW-DF2 relaxation in VASP, with the learned potential PET-MAD-S choosing the steps, 9 runs (57 to 108 atoms): 350 to 848 s each on 32 vCPUs (AMD EPYC, Intel Xeon).", "rev-vdW-DF2 relaxation in VASP, with the learned potential PET-MAD-S choosing the steps, 7 runs (24 to 42 atoms): 169 to 521 s each on 16 vCPUs (AMD EPYC, Intel Xeon).", "single points in VASP, in rev-vdW-DF2, optB88-vdW, BEEF-vdW, 3 runs (57 to 108 atoms): 268 to 476 s each on 32 vCPUs (AMD EPYC, Intel Xeon).", "single points in VASP, in r²SCAN+rVV10, 6 runs (24 to 108 atoms): 157 to 590 s each on 32 vCPUs (AMD EPYC, Intel Xeon).", "single points in VASP, in rev-vdW-DF2, with spin, 3 runs (57 to 108 atoms): 239 to 498 s each on 32 vCPUs (AMD EPYC, Intel Xeon).", "single points in VASP, in rev-vdW-DF2, optB88-vdW, BEEF-vdW, 3 runs (24 to 42 atoms): 522 to 1,028 s each on 16 vCPUs (AMD EPYC, Intel Xeon).", "search over packings with the learned potential PET-MAD-S and D3, 6 runs (33 to 57 atoms): 127 to 648 s each on 16 vCPUs (AMD EPYC, Intel Xeon)."]}